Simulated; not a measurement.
{"subject": "Diffusion of F along the coincidence interface of Cu(111) with N-terminated TiN(111)", "series": ["Solutes and the host's own atoms diffusing along the coincidence interface of Cu(111) with N-terminated TiN(111), in which the moving element changes", "Diffusion of F along interfaces of Cu (fcc), in which the liner or cap changes"], "method": "Plane-wave PAW r²SCAN, at a cutoff of 570 eV, with no spin–orbit coupling, zero-point energy, tunnelling or entropy. The periodic cell has 147 sites and one defect, 8.8 Å from its images. Its size is fixed, as are the atoms at its second interface, 14.0 Å away through the Cu and 8.9 Å on the other side. The perfect crystal's cell has 108 sites, and meshes that are about as dense. A learned potential proposed the defect's forms and the hops between them, some of several atoms at once, from 4.5 Å into the Cu, where heights are negative, to 1.0 Å beyond the interface. The guest wasn't tried on the sites of the TiN or inside that, where it may lie lower. An optimiser of ours then relaxed on r²SCAN's forces the forms that might be lowest, and the forms and saddles of the lowest routes, aiming at 0.03 eV/Å, on 6 k-points and with a Gaussian smearing of 0.25 eV. Those runs had no spin. It passed by those of the host's hops that the potential, corrected by the case's DFT results, put about 0.3 eV or more under their route's top. Hops in which atoms pass from site to site in a ring round the cell were left out. Each relaxed hop was traced from end to end, in steps that move no atom by more than about 1 Å, so a short one may have no points but its ends and its top. No frequencies were calculated. Each energy is a single point on 36 k-points, with a search for lower electronic states, extrapolated from a smearing of 0.15 eV. There the program solves a few k-points and interpolates to the rest, and the search's trials take a coarser mesh. The other methods are such single points on r²SCAN's deciding structures, on 36 k-points, scaled to their own volume of Cu: PBEsol (510 eV, lengths × 0.9964) and RPBE (510 eV, lengths × 1.0269). Lengths, charges and moments are r²SCAN's. A route is a chain of hops that carries F on without end, at least partly along the named direction, and its migration barrier is its highest point over that defect's lowest form. A guest and its vacancy or extra atom travel together, within about half the cell's width, so routes on which they part are left out. Each activation energy counts from the lowest state in its own cell, so where the interface binds the mover it can have a higher one than the crystal and still carry more. An activation energy adds the cost of forming that defect from the lowest state of F in the same cell, with the host's atoms taken from or given to the perfect crystal.", "known_errors": "In random cases without a gap, a second search, twice as hard and on another potential, changed the easiest direction's value by 0.03 eV on average (2% of the mean value), and by over 0.1 eV in 4 of 32, and the other direction's by 0.02 eV on average (1% of the mean value), and by over 0.1 eV in 3 of 32. In tests, mostly of metals' grain boundaries, a new search in a cell of about twice the area changed the easiest direction's value by 0.15 eV on average (8% of the mean value), and by over 0.1 eV in 7 of 12, and the other direction's by 0.13 eV on average (6% of the mean value), and by over 0.1 eV in 3 of 11. One ordered boundary or interface at 0 K isn't a real one, which is more disordered and has many routes.", "lab_check": "This sort missed its lab check, of activation energies along wires' interfaces. Differences between liners or caps were off by 0.39 eV, or 128% of their measured size. Real liners and caps are often amorphous, and ours are crystals.", "clean_interface": {"method": "r²SCAN", "surface_cells_of_wire_and_partner": [4, 3], "angle_between_their_shortest_lattice_vectors_deg": 30.0, "wire_strain_percent": 0, "partner_principal_strains_percent": [-2.4, -2.4], "wire_thickness_A": 14.0, "partner_thickness_A": 8.9, "wire_atoms_in_a_full_layer": 12, "wire_atoms_added_at_the_interface": 0, "wires_outer_layers": [{"atoms": 12, "spacing_from_the_partners_first_layer_A": 1.69}], "pairs_across_the_interface": {"Cu-N": {"shortest_A": 1.9, "within_2.44_A": {"pairs_per_nm2": 31.6, "mean_A": 2.13}}, "Cu-Ti": {"shortest_A": 2.81, "within_3.5_A": {"pairs_per_nm2": 27.1, "mean_A": 3.06}}}, "work_of_separation_J_m2": 2.07, "work_of_parting_one_layer_within_the_wire_J_m2": 3.47, "found_by": "learned potentials' searches over translations and the number of the wire's atoms, with the lowest forms relaxed in r²SCAN. The orientation and termination were chosen, and the interface was kept sharp."}, "in_the_perfect_crystal": [{"defect": "F on a site", "searched": {"PET-MAD": {"starts": 5, "forms": 1}, "r²SCAN": {"forms": 1}}, "forms": [{"form": "A", "F": {"neighbours_A": {"Cu": [2.23, 2.36, 2.4, 2.41, 2.45, 2.55, 2.61, 2.7, 2.73, 2.75, 2.78, 2.89]}, "next_atom_beyond_those_A": 3.32, "Voronoi_volume_A3": 11.7, "from_the_nearest_Cu_site_A": 0.36, "Bader_charge_e": -0.75}, "over_the_lowest_form_eV": {"r²SCAN": 0.0}}], "lowest_form_over_the_lowest_state_of_F_here_eV": {"r²SCAN": 0.0, "PBEsol": 0.0, "RPBE": 0.0}}, {"defect": "F in place of Cu, with one Cu vacancy", "searched": {"PET-MAD": {"starts": 20, "forms": 7, "paths": 67}, "r²SCAN": {"forms": 2, "paths": 1, "further_tops_looked_at": 2}}, "forms": [{"form": "A", "F": {"neighbours_A": {"Cu": [2.17, 2.17, 2.18, 2.18]}, "next_atom_beyond_those_A": 2.86, "Voronoi_volume_A3": 13.8, "from_the_nearest_Cu_site_A": 1.26, "Bader_charge_e": -0.76}, "emptiest_Cu_site_before_it_was_emptied": {"neighbours_A": {"Cu": [2.53, 2.53, 2.53, 2.53, 2.53, 2.53, 2.53, 2.53, 2.53, 2.53, 2.53, 2.53]}, "next_atom_beyond_those_A": 3.58, "Voronoi_volume_A3": 11.4}, "nearest_atom_to_that_site_now_A": 1.27, "F_to_that_A": 1.27, "over_the_lowest_form_eV": {"r²SCAN": 0.0}}, {"form": "B", "F": {"neighbours_A": {"Cu": [2.22, 2.24, 2.35, 2.46, 2.48, 2.57, 2.65, 2.69, 2.7]}, "next_atom_beyond_those_A": 2.8, "Voronoi_volume_A3": 11.7, "from_the_nearest_Cu_site_A": 0.42, "Bader_charge_e": -0.76}, "emptiest_Cu_site_before_it_was_emptied": {"neighbours_A": {"Cu": [2.53, 2.53, 2.53, 2.53, 2.53, 2.53, 2.53, 2.53, 2.53, 2.53, 2.53, 2.53]}, "next_atom_beyond_those_A": 3.58, "Voronoi_volume_A3": 11.4}, "nearest_atom_to_that_site_now_A": 2.46, "F_to_that_A": 4.62, "over_the_lowest_form_eV": {"r²SCAN": 0.69}}], "lowest_form_over_the_lowest_state_of_F_here_eV": {"r²SCAN": 0.45, "PBEsol": 0.59, "RPBE": 0.4}, "main_hops": [{"hop": 1, "between_forms": ["A", "B"], "atoms_that_move_A": [["Cu", 2.44], ["F", 1.36]], "F_at_the_top": {"neighbours_A": {"Cu": [2.08, 2.16, 2.25, 2.45, 2.47, 2.63]}, "next_atom_beyond_those_A": 2.83, "Voronoi_volume_A3": 12.4, "Bader_charge_e": -0.76}, "top_over_its_two_ends_eV": {"r²SCAN": [1.04, 0.35]}, "top_over_the_lowest_form_eV": {"r²SCAN": 1.04}}], "lowest_route_in_any_direction": {"hops_in_a_repeat": 6, "repeat_A": 2.53, "highest_hop": 1, "migration_barrier_eV": {"r²SCAN": 1.04, "PBEsol": 1.06, "RPBE": 0.91}}}, {"defect": "F as an interstitial", "searched": {"PET-MAD": {"starts": 23, "forms": 2, "paths": 8}, "r²SCAN": {"forms": 2, "paths": 1}}, "forms": [{"form": "A", "F": {"neighbours_A": {"Cu": [2.05, 2.06, 2.06, 2.06, 2.06, 2.06]}, "next_atom_beyond_those_A": 3.12, "Voronoi_volume_A3": 8.6, "Bader_charge_e": -0.8}, "over_the_lowest_form_eV": {"r²SCAN": 0.0}}, {"form": "B", "F": {"neighbours_A": {"Cu": [1.92, 1.92, 1.93, 1.93]}, "next_atom_beyond_those_A": 2.99, "Voronoi_volume_A3": 9.8, "Bader_charge_e": -0.76}, "over_the_lowest_form_eV": {"r²SCAN": 0.01}}], "lowest_form_over_the_lowest_state_of_F_here_eV": {"r²SCAN": 0.9, "PBEsol": 1.0, "RPBE": 0.87}, "main_hops": [{"hop": 1, "between_forms": ["B", "A"], "atoms_that_move_A": [["F", 1.56]], "F_at_the_top": {"neighbours_A": {"Cu": [1.91, 1.92, 1.92]}, "next_atom_beyond_those_A": 2.33, "Voronoi_volume_A3": 9.3, "Bader_charge_e": -0.78}, "top_over_its_two_ends_eV": {"r²SCAN": [0.2, 0.21]}, "top_over_the_lowest_form_eV": {"r²SCAN": 0.21}}], "lowest_route_in_any_direction": {"hops_in_a_repeat": 2, "repeat_A": 2.53, "highest_hop": 1, "migration_barrier_eV": {"r²SCAN": 0.21, "PBEsol": 0.21, "RPBE": 0.16}}}], "at_the_interface": [{"defect": "F on a site", "searched": {"PET-MAD": {"starts": 20, "forms": 4}, "r²SCAN": {"forms": 2}}, "forms": [{"form": "A", "F": {"height_A": -1.41, "neighbours_A": {"Cu": [2.1, 2.16, 2.25, 2.39, 2.51, 2.53, 2.69, 2.71, 2.76], "N": [2.7, 2.72]}, "next_atom_beyond_those_A": 3.18, "Voronoi_volume_A3": 11.1, "from_the_nearest_Cu_site_A": 0.64, "Bader_charge_e": -0.75}, "over_the_lowest_form_eV": {"r²SCAN": 0.0}}], "lowest_form_over_the_lowest_state_of_F_here_eV": {"r²SCAN": 0.0, "PBEsol": 0.0, "RPBE": 0.09}}, {"defect": "F in place of Cu, with one Cu vacancy", "searched": {"PET-MAD": {"starts": 96, "forms": 54, "paths": 90}, "r²SCAN": {"forms": 8, "paths": 9, "further_tops_looked_at": 10}}, "forms": [{"form": "A", "F": {"height_A": -1.36, "neighbours_A": {"Cu": [2.04, 2.07, 2.14]}, "next_atom_beyond_those_A": 2.42, "Voronoi_volume_A3": 12.6, "from_the_nearest_Cu_site_A": 0.91, "Bader_charge_e": -0.74}, "emptiest_Cu_site_before_it_was_emptied": {"height_A": -0.81, "neighbours_A": {"N": [2.17, 2.18]}, "next_atom_beyond_those_A": 2.51, "Voronoi_volume_A3": 10.9}, "nearest_atom_to_that_site_now_A": 2.0, "F_to_that_A": 2.0, "over_the_lowest_form_eV": {"r²SCAN": 0.0}}, {"form": "B", "F": {"height_A": -1.34, "neighbours_A": {"Cu": [2.04, 2.08, 2.16]}, "next_atom_beyond_those_A": 2.38, "Voronoi_volume_A3": 12.6, "from_the_nearest_Cu_site_A": 0.91, "Bader_charge_e": -0.74}, "emptiest_Cu_site_before_it_was_emptied": {"height_A": -0.81, "neighbours_A": {"N": [2.17, 2.18]}, "next_atom_beyond_those_A": 2.51, "Voronoi_volume_A3": 10.9}, "nearest_atom_to_that_site_now_A": 1.97, "F_to_that_A": 1.97, "over_the_lowest_form_eV": {"r²SCAN": 0.02}}, {"form": "C", "F": {"height_A": -1.34, "neighbours_A": {"Cu": [1.99, 2.11]}, "next_atom_beyond_those_A": 2.38, "Voronoi_volume_A3": 12.3, "from_the_nearest_Cu_site_A": 0.77, "Bader_charge_e": -0.74}, "emptiest_Cu_site_before_it_was_emptied": {"height_A": -0.81, "neighbours_A": {"N": [2.17, 2.18]}, "next_atom_beyond_those_A": 2.51, "Voronoi_volume_A3": 10.9}, "nearest_atom_to_that_site_now_A": 2.15, "F_to_that_A": 2.15, "over_the_lowest_form_eV": {"r²SCAN": 0.04}}, {"form": "D", "F": {"height_A": -1.41, "neighbours_A": {"Cu": [2.08, 2.14, 2.27, 2.31]}, "next_atom_beyond_those_A": 2.66, "Voronoi_volume_A3": 11.3, "from_the_nearest_Cu_site_A": 0.67, "Bader_charge_e": -0.75}, "emptiest_Cu_site_before_it_was_emptied": {"height_A": -0.81, "neighbours_A": {"N": [2.17, 2.18]}, "next_atom_beyond_those_A": 2.51, "Voronoi_volume_A3": 10.9}, "nearest_atom_to_that_site_now_A": 2.2, "F_to_that_A": 4.95, "over_the_lowest_form_eV": {"r²SCAN": 0.14}}, {"form": "E", "F": {"height_A": -1.43, "neighbours_A": {"Cu": [2.11, 2.13, 2.18, 2.5, 2.58, 2.59, 2.65, 2.69, 2.73], "N": [2.71, 2.73]}, "next_atom_beyond_those_A": 3.23, "Voronoi_volume_A3": 11.2, "from_the_nearest_Cu_site_A": 0.63, "Bader_charge_e": -0.75}, "emptiest_Cu_site_before_it_was_emptied": {"height_A": -0.81, "neighbours_A": {"N": [2.17, 2.18]}, "next_atom_beyond_those_A": 2.51, "Voronoi_volume_A3": 10.9}, "nearest_atom_to_that_site_now_A": 2.2, "F_to_that_A": 4.37, "over_the_lowest_form_eV": {"r²SCAN": 0.26}}], "lowest_form_over_the_lowest_state_of_F_here_eV": {"r²SCAN": 0.08, "PBEsol": 0.28, "RPBE": 0.0}, "main_hops": [{"hop": 1, "between_forms": ["B", "A"], "atoms_that_move_A": [["Cu", 2.05], ["F", 1.24]], "F_at_the_top": {"height_A": -1.4, "neighbours_A": {"Cu": [2.07, 2.18, 2.19, 2.34, 2.4]}, "next_atom_beyond_those_A": 2.64, "Voronoi_volume_A3": 11.4, "Bader_charge_e": -0.75}, "top_over_its_two_ends_eV": {"r²SCAN": [0.32, 0.34]}, "top_over_the_lowest_form_eV": {"r²SCAN": 0.34}}, {"hop": 2, "between_forms": ["one that isn't listed", "one that isn't listed"], "atoms_that_move_A": [["Cu", 2.42]], "Cu_at_the_top": {"height_A": -0.88, "neighbours_A": {"N": [1.91]}, "next_atom_beyond_those_A": 2.32, "Voronoi_volume_A3": 13.6, "Bader_charge_e": 0.35}, "top_over_the_lowest_form_eV": {"r²SCAN": 0.6}}, {"hop": 3, "between_forms": ["D", "E"], "atoms_that_move_A": [["Cu", 2.45]], "Cu_at_the_top": {"height_A": -0.89, "neighbours_A": {"N": [1.91]}, "next_atom_beyond_those_A": 2.32, "Voronoi_volume_A3": 13.6, "Bader_charge_e": 0.35}, "top_over_its_two_ends_eV": {"r²SCAN": [0.48, 0.36]}, "top_over_the_lowest_form_eV": {"r²SCAN": 0.62}}], "lowest_route_along_[-101]": {"hops_in_a_repeat": 14, "repeat_A": {"[-101]": 5.06, "[1-21]": 0.0}, "highest_hop": 3, "migration_barrier_eV": {"r²SCAN": 0.62, "PBEsol": 0.66, "RPBE": 0.57}}, "lowest_route_along_[1-21]": {"hops_in_a_repeat": 14, "repeat_A": {"[-101]": 2.53, "[1-21]": 4.38}, "highest_hop": 3, "migration_barrier_eV": {"r²SCAN": 0.62, "PBEsol": 0.66, "RPBE": 0.57}}}, {"defect": "F as an interstitial", "searched": {"PET-MAD": {"starts": 81, "forms": 15, "paths": 224}, "r²SCAN": {"forms": 4, "paths": 3, "further_tops_looked_at": 19}}, "forms": [{"form": "A", "F": {"height_A": -1.47, "neighbours_A": {"Cu": [1.93, 2.05, 2.06, 2.21, 2.28]}, "next_atom_beyond_those_A": 2.5, "Voronoi_volume_A3": 9.7, "Bader_charge_e": -0.78}, "atoms_between_sites": ["Cu", "F"], "host_atoms_well_off_their_sites": 1, "over_the_lowest_form_eV": {"r²SCAN": 0.0}}, {"form": "B", "F": {"height_A": -1.3, "neighbours_A": {"Cu": [1.93, 1.94, 1.95, 1.96]}, "next_atom_beyond_those_A": 2.58, "Voronoi_volume_A3": 9.7, "Bader_charge_e": -0.76}, "over_the_lowest_form_eV": {"r²SCAN": 0.19}}], "lowest_form_over_the_lowest_state_of_F_here_eV": {"r²SCAN": 1.31, "PBEsol": 1.22, "RPBE": 1.16}, "main_hops": [{"hop": 1, "between_forms": ["B", "A"], "atoms_that_move_A": [["F", 1.14]], "F_at_the_top": {"height_A": -1.3, "neighbours_A": {"Cu": [1.93, 1.94, 1.95, 1.96]}, "next_atom_beyond_those_A": 2.58, "Voronoi_volume_A3": 9.7, "Bader_charge_e": -0.76}, "top": "Its higher end, as no barrier was found between the two.", "top_over_its_two_ends_eV": {"r²SCAN": [0.0, 0.19]}, "top_over_the_lowest_form_eV": {"r²SCAN": 0.19}}, {"hop": 2, "between_forms": ["B", "A"], "atoms_that_move_A": [["F", 2.52], ["Cu", 1.16], ["Cu", 0.82]], "F_at_the_top": {"height_A": -1.5, "neighbours_A": {"Cu": [1.91, 1.98, 2.03, 2.22, 2.25]}, "next_atom_beyond_those_A": 2.53, "Voronoi_volume_A3": 9.4, "Bader_charge_e": -0.78}, "top_over_its_two_ends_eV": {"r²SCAN": [0.11, 0.29]}, "top_over_the_lowest_form_eV": {"r²SCAN": 0.29}}, {"hop": 3, "between_forms": ["B", "B"], "atoms_that_move_A": [["F", 2.34]], "F_at_the_top": {"height_A": -1.65, "neighbours_A": {"Cu": [1.94, 1.96, 1.97]}, "next_atom_beyond_those_A": 2.28, "Voronoi_volume_A3": 9.0, "Bader_charge_e": -0.78}, "top_over_its_two_ends_eV": {"r²SCAN": [0.24, 0.24]}, "top_over_the_lowest_form_eV": {"r²SCAN": 0.43}}], "lowest_route_along_[-101]": {"hops_in_a_repeat": 3, "repeat_A": {"[-101]": 2.53, "[1-21]": 4.38}, "highest_hop": 3, "migration_barrier_eV": {"r²SCAN": 0.43, "PBEsol": 0.46, "RPBE": 0.37}}, "lowest_route_along_[1-21]": {"hops_in_a_repeat": 3, "repeat_A": {"[-101]": 2.53, "[1-21]": 4.38}, "highest_hop": 3, "migration_barrier_eV": {"r²SCAN": 0.43, "PBEsol": 0.46, "RPBE": 0.37}}}], "result": {"in the perfect crystal": {"carried_in_r²SCAN_by": "F as an interstitial", "activation_energy_eV": {"r²SCAN": 1.11, "PBEsol": 1.21, "RPBE": 1.04}}, "along [-101]": {"carried_in_r²SCAN_by": "F in place of Cu, with one Cu vacancy", "activation_energy_eV": {"r²SCAN": 0.7, "PBEsol": 0.94, "RPBE": 0.57}}, "along [1-21]": {"carried_in_r²SCAN_by": "F in place of Cu, with one Cu vacancy", "activation_energy_eV": {"r²SCAN": 0.7, "PBEsol": 0.94, "RPBE": 0.57}}, "segregation_energy_eV_negative_if_bound": {"r²SCAN": -0.87, "PBEsol": -0.73, "RPBE": -0.91}, "easiest_top_over_the_lowest_state_in_the_perfect_crystal_eV": {"r²SCAN": -0.17, "PBEsol": 0.21, "RPBE": -0.34}, "easiest_direction_less_the_perfect_crystal_eV": {"r²SCAN": -0.41, "PBEsol": -0.27, "RPBE": -0.47}, "agreement": "The methods agree on the sign. In r²SCAN, PBEsol and RPBE the activation energy is lower along the interface. They span 0.20 eV, or 43% of the largest.", "with_the_segregation_energy_counted": {"about": "That difference plus the segregation energy is the change in the activation energy of the flux of F, while it's dilute and in equilibrium with the perfect crystal. A strongly bound one soon fills its sites, and then gains less.", "easiest_direction_less_the_perfect_crystal_eV": {"r²SCAN": -1.28, "PBEsol": -1.0, "RPBE": -1.38}, "agreement": "The methods agree on the sign. In r²SCAN, PBEsol and RPBE that flux has a lower activation energy along the interface. They span 0.38 eV, or 28% of the largest."}, "log10_rates": {"about": "The common logarithm of (kT/h) exp(−E/kT), per second, with that activation energy as E. The prefactor is assumed, and entropies and correlation are left out, so it may be off by a few powers of ten.", "at_100_C": {"easiest direction": {"r²SCAN": 3.4, "PBEsol": 0.2, "RPBE": 5.2, "spread": 5.0}, "perfect crystal": {"r²SCAN": -2.1, "PBEsol": -3.5, "RPBE": -1.2, "spread": 2.3}}, "at_400_C": {"easiest direction": {"r²SCAN": 7.9, "PBEsol": 6.1, "RPBE": 8.9, "spread": 2.8}, "perfect crystal": {"r²SCAN": 4.8, "PBEsol": 4.1, "RPBE": 5.4, "spread": 1.3}}}}, "structures": {"of": "F in place of Cu, with one Cu vacancy, at the interface, relaxed in r²SCAN", "cell_A": [[7.5849, 4.3791, 0.0], [-7.5849, 4.3791, 0.0], [0.0, 0.0, 22.9093]], "interface_at_z_A": 11.45, "symbols": "Ti Ti Ti N N N Ti Ti Ti N N N Ti Ti Ti N N N Cu Cu Cu Cu Cu Cu Cu Cu Cu Cu Cu Cu N N N Ti Ti Ti N N N Ti Ti Ti N N N N N N Ti Ti Ti N N N Ti Ti Ti N N N N N N Ti Ti Ti N N N Ti Ti Ti N N N Cu Cu Cu Cu Cu Cu Cu Cu Cu Cu Cu Cu Cu Cu Cu Cu Cu Cu Cu Cu Cu Cu Cu Cu Cu Cu Cu Cu Cu Cu Cu Cu Cu Cu Cu Cu Cu Cu Cu Cu Cu Cu Cu Cu Cu Cu Cu Cu Cu Cu Cu Cu Cu Cu Cu Cu Cu Cu Cu Cu Cu Cu Cu Cu Cu Cu Cu Cu Cu Cu F", "lowest_form_A": [[1.69, 2.92, 18.44], [1.68, 0.01, 18.44], [4.21, 1.46, 18.44], [-0.0, 2.92, 19.38], [5.05, 0.01, 19.52], [2.52, 1.47, 19.52], [-0.84, 7.3, 18.44], [-0.85, 4.39, 18.44], [1.68, 5.84, 18.44], [-2.53, 7.3, 19.38], [2.52, 4.38, 19.52], [-0.0, 5.84, 19.52], [4.22, 7.3, 18.44], [4.21, 4.39, 18.44], [6.73, 5.84, 18.44], [2.52, 7.3, 19.38], [7.58, 4.38, 19.52], [5.05, 5.84, 19.52], [-0.0, 2.92, 21.28], [1.27, 0.71, 21.13], [3.8, 0.76, 21.13], [2.5, 2.93, 21.13], [-2.53, 7.3, 21.28], [-1.26, 5.09, 21.13], [1.27, 5.14, 21.13], [-0.03, 7.31, 21.13], [2.52, 7.3, 21.28], [3.8, 5.09, 21.13], [6.33, 5.14, 21.13], [5.03, 7.31, 21.13], [0.01, 2.92, 12.38], [5.08, -0.0, 12.29], [2.56, 1.42, 12.34], [3.39, -0.0, 13.33], [0.87, 1.43, 13.24], [3.35, 2.92, 13.24], [1.68, 0.0, 14.66], [4.22, 1.46, 14.67], [1.69, 2.92, 14.65], [2.53, 1.46, 15.88], [-0.0, 2.92, 15.88], [5.06, -0.01, 15.9], [0.84, 1.46, 17.11], [3.37, 2.92, 17.12], [3.37, 0.01, 17.12], [-2.52, 7.29, 12.38], [2.53, 4.43, 12.27], [-0.01, 5.83, 12.27], [0.86, 4.38, 13.31], [-1.68, 5.82, 13.36], [0.83, 7.3, 13.31], [-0.84, 4.38, 14.67], [1.68, 5.84, 14.67], [-0.84, 7.3, 14.67], [0.0, 5.84, 15.89], [-2.54, 7.3, 15.89], [2.53, 4.38, 15.89], [-1.69, 5.84, 17.11], [0.84, 7.3, 17.12], [0.84, 4.38, 17.11], [2.53, 7.29, 12.4], [7.56, 4.36, 12.26], [5.05, 5.84, 12.29], [5.9, 4.38, 13.35], [3.38, 5.84, 13.37], [5.91, 7.29, 13.34], [4.21, 4.38, 14.66], [6.75, 5.83, 14.66], [4.22, 7.3, 14.67], [5.06, 5.84, 15.9], [2.53, 7.3, 15.9], [7.58, 4.38, 15.88], [3.37, 5.84, 17.12], [5.9, 7.3, 17.12], [5.9, 4.38, 17.12], [1.26, 2.19, 0.32], [2.52, 0.03, 0.32], [5.04, 0.02, 0.27], [3.77, 2.2, 0.32], [2.51, 1.49, 2.38], [1.25, 3.68, 2.37], [-1.29, 3.68, 2.37], [-0.02, 1.48, 2.37], [1.24, 0.77, 4.43], [-0.03, 2.96, 4.43], [2.5, 2.96, 4.43], [3.76, 0.77, 4.43], [2.5, 0.04, 6.48], [1.22, 2.24, 6.48], [3.76, 2.25, 6.48], [5.02, 0.05, 6.49], [1.2, 3.76, 8.48], [2.49, 1.47, 8.47], [-0.1, 1.48, 8.51], [-1.32, 3.72, 8.56], [3.57, 0.88, 10.66], [-0.06, 2.98, 10.5], [-1.27, 6.58, 0.32], [-0.01, 4.41, 0.31], [2.51, 4.39, 0.27], [1.24, 6.58, 0.32], [-0.02, 5.86, 2.38], [-1.28, 8.06, 2.37], [-3.82, 8.06, 2.37], [-2.55, 5.86, 2.37], [-1.29, 5.15, 4.43], [-2.55, 7.34, 4.43], [-0.02, 7.34, 4.44], [1.24, 5.14, 4.43], [-0.05, 4.44, 6.49], [-1.29, 6.62, 6.51], [1.23, 6.6, 6.5], [2.5, 4.43, 6.49], [-1.29, 8.09, 8.58], [-0.04, 5.91, 8.64], [-2.59, 5.89, 8.57], [-3.81, 8.11, 8.53], [0.02, 7.46, 10.65], [1.22, 5.19, 10.69], [-1.33, 5.2, 10.67], [-2.57, 7.37, 10.5], [3.78, 6.57, 0.32], [5.05, 4.41, 0.32], [7.57, 4.39, 0.27], [6.29, 6.58, 0.32], [5.03, 5.86, 2.38], [3.77, 8.06, 2.37], [1.24, 8.05, 2.37], [2.5, 5.86, 2.37], [3.77, 5.15, 4.44], [2.5, 7.33, 4.44], [5.03, 7.34, 4.43], [6.3, 5.15, 4.44], [5.04, 4.44, 6.5], [3.77, 6.61, 6.52], [6.27, 6.62, 6.5], [7.55, 4.42, 6.49], [3.76, 8.1, 8.57], [5.0, 5.9, 8.66], [2.49, 5.88, 8.59], [1.22, 8.09, 8.54], [5.03, 7.4, 10.68], [6.3, 5.18, 10.7], [3.71, 5.12, 10.7], [2.5, 7.38, 10.51], [1.92, 2.55, 10.1]], "top_of_the_easiest_route_A": [[1.69, 2.92, 18.44], [1.68, 0.01, 18.44], [4.21, 1.46, 18.44], [-0.0, 2.92, 19.38], [5.05, 0.01, 19.52], [2.52, 1.47, 19.52], [-0.84, 7.3, 18.44], [-0.85, 4.39, 18.44], [1.68, 5.84, 18.44], [-2.53, 7.3, 19.38], [2.52, 4.38, 19.52], [-0.0, 5.84, 19.52], [4.22, 7.3, 18.44], [4.21, 4.39, 18.44], [6.73, 5.84, 18.44], [2.52, 7.3, 19.38], [7.58, 4.38, 19.52], [5.05, 5.84, 19.52], [-0.0, 2.92, 21.28], [1.27, 0.71, 21.13], [3.8, 0.76, 21.13], [2.5, 2.93, 21.13], [-2.53, 7.3, 21.28], [-1.26, 5.09, 21.13], [1.27, 5.14, 21.13], [-0.03, 7.31, 21.13], [2.52, 7.3, 21.28], [3.8, 5.09, 21.13], [6.33, 5.14, 21.13], [5.03, 7.31, 21.13], [-0.01, 2.94, 12.37], [5.03, -0.02, 12.29], [2.52, 1.42, 12.31], [3.36, 0.01, 13.38], [0.85, 1.48, 13.32], [3.33, 2.93, 13.26], [1.66, 0.01, 14.67], [4.2, 1.47, 14.66], [1.68, 2.93, 14.65], [2.52, 1.47, 15.89], [-0.01, 2.93, 15.89], [5.04, 0.01, 15.9], [0.84, 1.47, 17.12], [3.36, 2.93, 17.12], [3.36, 0.01, 17.12], [-2.54, 7.31, 12.36], [2.52, 4.44, 12.29], [0.0, 5.84, 12.29], [0.85, 4.4, 13.31], [-1.7, 5.83, 13.28], [0.82, 7.33, 13.29], [-0.86, 4.39, 14.66], [1.67, 5.85, 14.67], [-0.86, 7.31, 14.65], [-0.02, 5.85, 15.88], [-2.55, 7.3, 15.88], [2.52, 4.38, 15.89], [-1.69, 5.85, 17.11], [0.83, 7.3, 17.12], [0.84, 4.39, 17.11], [2.51, 7.31, 12.4], [7.56, 4.42, 12.28], [5.05, 5.86, 12.29], [5.9, 4.4, 13.34], [3.37, 5.86, 13.36], [5.9, 7.32, 13.34], [4.2, 4.39, 14.66], [6.73, 5.85, 14.67], [4.21, 7.3, 14.68], [5.04, 5.85, 15.9], [2.51, 7.31, 15.9], [7.57, 4.39, 15.89], [3.36, 5.84, 17.12], [5.89, 7.31, 17.12], [5.89, 4.38, 17.11], [1.28, 2.17, 0.31], [2.54, 0.0, 0.32], [5.07, -0.0, 0.27], [3.79, 2.18, 0.32], [2.55, 1.44, 2.38], [1.29, 3.63, 2.36], [-1.24, 3.64, 2.37], [0.03, 1.43, 2.36], [1.31, 0.69, 4.44], [0.05, 2.88, 4.42], [2.57, 2.89, 4.43], [3.84, 0.7, 4.44], [2.59, -0.05, 6.51], [1.33, 2.13, 6.5], [3.84, 2.14, 6.52], [5.12, -0.03, 6.51], [1.29, 3.62, 8.47], [2.61, 1.33, 8.6], [0.06, 1.38, 8.57], [-1.19, 3.62, 8.55], [3.86, 0.65, 10.74], [1.3, 0.64, 10.73], [0.06, 2.89, 10.5], [-1.25, 6.55, 0.31], [0.02, 4.38, 0.31], [2.54, 4.37, 0.27], [1.26, 6.56, 0.32], [0.02, 5.82, 2.38], [-1.24, 8.01, 2.37], [-3.77, 8.02, 2.37], [-2.51, 5.82, 2.37], [-1.23, 5.08, 4.43], [-2.49, 7.27, 4.44], [0.04, 7.27, 4.43], [1.31, 5.08, 4.41], [0.05, 4.33, 6.44], [-1.21, 6.53, 6.5], [1.34, 6.54, 6.46], [2.58, 4.35, 6.45], [-1.2, 7.93, 8.62], [0.13, 5.76, 8.46], [-2.42, 5.78, 8.63], [-3.7, 8.06, 8.44], [1.38, 5.04, 10.64], [-0.69, 6.28, 10.57], [-2.77, 7.36, 10.49], [3.81, 6.55, 0.31], [5.07, 4.39, 0.32], [7.59, 4.37, 0.27], [6.32, 6.56, 0.32], [5.08, 5.82, 2.38], [3.82, 8.01, 2.37], [1.29, 8.01, 2.37], [2.55, 5.82, 2.36], [3.84, 5.09, 4.42], [2.58, 7.27, 4.43], [5.11, 7.28, 4.44], [6.37, 5.08, 4.43], [5.13, 4.36, 6.48], [3.87, 6.54, 6.51], [6.38, 6.53, 6.5], [7.63, 4.33, 6.51], [3.89, 7.99, 8.6], [5.15, 5.81, 8.64], [2.6, 5.81, 8.55], [1.28, 7.98, 8.57], [5.2, 7.36, 10.68], [6.41, 4.97, 10.66], [3.86, 5.24, 10.7], [2.53, 7.28, 10.5], [2.55, 2.92, 10.06]]}, "notes_on_the_results": {"doubts": ["For F as an interstitial, at the interface: its lowest form also has Cu of the clean cell over 0.7 Å from any site, as when the guest pushes an atom aside or takes its place, or the other material flexes."]}, "run_times": ["search for forms and paths on the learned potential PET-MAD, 28 runs (107 to 148 atoms): 2 to 386 s each on 8 vCPUs (AMD EPYC, Intel Xeon).", "search for forms and paths on the learned potential PET-MAD, 2 runs (146 to 148 atoms): 733 to 1,508 s each on 16 vCPUs (Intel Xeon).", "force constants on the learned potential PET-MAD, from which DFT's optimiser starts, 16 runs (146 to 148 atoms): 38 to 131 s each on 8 vCPUs (AMD EPYC, Intel Xeon).", "r²SCAN relaxations of forms, paths and saddles in the DFT code, 25 runs (146 to 148 atoms): 12 to 193 s each on one H100.", "r²SCAN single point, with a search for lower electronic states, in the DFT code, 21 runs (107 to 148 atoms): 37 to 67 s each on one H100.", "PBEsol stresses of the perfect crystal, for its lattice, in the DFT code (1 atoms): 4 s on 16 vCPUs (AMD EPYC).", "PBEsol single point, with a search for lower electronic states, in the DFT code, 14 runs (107 to 148 atoms): 23 to 41 s each on one H100.", "RPBE stresses of the perfect crystal, for its lattice, in the DFT code (1 atoms): 5 s on 16 vCPUs (AMD EPYC).", "RPBE single point, with a search for lower electronic states, in the DFT code, 14 runs (107 to 148 atoms): 25 to 45 s each on one H100.", "r²SCAN relaxations of forms, paths and saddles in the DFT code, 7 runs (107 to 109 atoms): 217 to 659 s each on 8 vCPUs (AMD EPYC 9755, Intel Xeon).", "r²SCAN single point, with a search for lower electronic states, in the DFT code (108 atoms): 474 s on 16 vCPUs (AMD EPYC).", "PBEsol single point, with a search for lower electronic states, in the DFT code (108 atoms): 281 s on 16 vCPUs (AMD EPYC).", "RPBE single point, with a search for lower electronic states, in the DFT code (108 atoms): 298 s on 16 vCPUs (AMD EPYC)."]}